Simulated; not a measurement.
{"formula": "V12Si3As", "space_group": "Pmmm", "property": "orbital make-up of the electronic states", "method": {"name": "r²SCAN, with Löwdin's projections of the states", "program": "our DFT code", "known_error": "In our tests on 61 crystals, our DFT code and VASP agreed within 0.05 eV on a centre and 1 point on a share nine times in ten, but another choice of orbitals often changes a share by 10 to 60% of itself, and typically moves a centre by 0.1 eV, or by 0.3 for an early metal's d and 0.7 for a metal's p."}, "notes": ["Our DFT code projects the states on free atoms' orbitals, made orthogonal by Löwdin's method, and our own script averages over energy, so counts and shares are approximate.", "A shell's centre is the mean energy of the middle 80% of its filled states, over all its element's atoms, and its marks are the means around their 10% and 90% points. Its count includes its share of the bonds, so a formally empty shell has one too.", "Energies are from the Fermi level, and states are counted down to −17 eV. A shell may have gaps between its marks, so its centre is a mean and needn't be a level. Weight in a distant band can pull a mark far out, and the centre too.", "Densities of states are of both spins, and are converged to about 5%, except beside narrow peaks and in dips. Those at the Fermi level are averaged over about 0.1 eV, so beside a steep edge they take in its tail.", "The rest of the states lies in shells that aren't named, such as most elements' outer s, or in no orbital, as between the atoms. Most metals' empty p shells aren't projected on, so their neighbours' counts and shares take in part of that weight."], "caution": "The crystal's structure or ground state is in some doubt; see the notes after the results.", "values": {"filled_shells": {"V 3d": {"electrons_per_atom": 4.0, "centre_eV": -1.53, "lower_mark_eV": -4.0, "upper_mark_eV": -0.2}, "Si 3p": {"electrons_per_atom": 3.2, "centre_eV": -3.5, "lower_mark_eV": -5.2, "upper_mark_eV": -1.4}, "As 4s": {"electrons_per_atom": 1.5, "centre_eV": -12.54, "lower_mark_eV": -12.8, "upper_mark_eV": -9.9}, "As 4p": {"electrons_per_atom": 3.8, "centre_eV": -4.81, "lower_mark_eV": -5.8, "upper_mark_eV": -2.3}}, "states_at_the_fermi_level_per_eV_per_atom": 1.2, "mean_states_per_eV_per_atom_in_ranges_from_the_fermi_level": {"−1.5 to 0 eV": 1.17, "−0.3 to 0 eV": 1.58, "0 to 0.3 eV": 0.72, "0 to 1.5 eV": 0.58}, "shares_at_the_fermi_level_percent": {"V 3d": 89, "Si 3p": 3, "the rest": 8}, "states_at_the_fermi_level_per_eV_per_atom_of_its_element": {"V 3d": 1.42, "Si 3p": 0.16, "As 4s": 0.012, "As 4p": 0.082}}, "structure": {"cell": {"a": 4.688, "b": 4.688, "c": 9.36}, "sites": [["V", "2i", 0.251, 0, 0], ["V", "2j", 0.2433, 0, 0.5], ["V", "2r", 0, 0.5, 0.1254], ["V", "2r", 0, 0.5, 0.372], ["V", "4v", 0.5, 0.2462, 0.2473], ["Si", "1f", 0.5, 0.5, 0], ["Si", "2q", 0, 0, 0.2498], ["As", "1h", 0.5, 0.5, 0.5]], "relaxed_in": "r²SCAN", "starting_structure": "a guess, made by putting other elements into another crystal's structure, and relaxing or resizing it with learned potentials"}, "ground_state": {"method": "r²SCAN", "program": "our DFT code", "energy_above_hull_meV_per_atom": 1, "magnetic_order": "ferromagnetic", "kind_of_order_is_decided_in_this_method": false}, "notes_on_the_results": {"notes": ["Within 1.5 eV of the Fermi level the density of states, per eV and atom and averaged over about 0.1 eV, is highest (1.63) at −0.15 eV. It stays above half of that from −1.18 to +0.13 eV. Within 1.5 eV of the Fermi level it is lowest (0.33) at +0.35 eV.", "The remaining notes are on the crystal's structure and ground state.", "The magnetic order is undecided, since the lowest states are too close to rank with confidence. DFT often gives a metal weak moments that the real one lacks, so this one's may not be real."]}, "run_times": {"this_property": ["Our DFT code, r²SCAN single point with density of states (16 atoms, 256 k-points, 1,372-point k-mesh for the density of states, spin-polarised): 4.8 min on 16 vCPUs (Intel Xeon)."]}}